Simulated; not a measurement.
{"formula": "BaTe3O8", "space_group": "C2/c", "property": "orbital make-up of the electronic states", "method": {"name": "r²SCAN, with Löwdin's projections of the states", "program": "our DFT code", "known_error": "In our tests on 61 crystals, our DFT code and VASP agreed within 0.05 eV on a centre and 1 point on a share nine times in ten, but another choice of orbitals often changes a share by 10 to 60% of itself, and typically moves a centre by 0.1 eV, or by 0.3 for an early metal's d and 0.7 for a metal's p."}, "notes": ["Our DFT code projects the states on free atoms' orbitals, made orthogonal by Löwdin's method, and our own script averages over energy, so counts and shares are approximate.", "A shell's centre is the mean energy of the middle 80% of its filled states, over all its element's atoms, and its marks are the means around their 10% and 90% points. Its count includes its share of the bonds, so a formally empty shell has one too.", "What a shell has below the lowest energy that is counted, as in the 2s bands of N, O and F, is left out, so its count can be short.", "Energies are from the valence-band top, and states are counted down to −12 eV, or −17 for Ba 5p and Te 5s. A shell may have gaps between its marks, so its centre is a mean and needn't be a level. Weight in a distant band can pull a mark far out, and the centre too.", "The shares of the highest filled and the lowest empty state are means over any states that are degenerate with them. Those within 0.3 eV can differ, since a flatter band nearby can outweigh that state.", "The rest of the states lies in shells that aren't named, such as most elements' outer s, or in no orbital, as between the atoms. Most metals' empty p shells aren't projected on, so their neighbours' counts and shares take in part of that weight.", "The empty d shell of Ba is projected on for the shares, and not for the counts.", "The d shell of Ba is wide enough to take in part of the neighbours' states, so its weight in the filled states can be too high.", "These states are calculated without spin–orbit coupling, which would split Ba 5p and Te 5p.", "The remaining notes are on the crystal's structure and ground state.", "The gap in r²SCAN is typically 20 to 30% too narrow, by our tests."], "caution": "The crystal's structure or ground state is in some doubt; see the notes after the results.", "values": {"filled_shells": {"Ba 5p": {"electrons_per_atom": 5.9, "centre_eV": -9.84, "lower_mark_eV": -10.2, "upper_mark_eV": -7.8}, "Te 5s": {"electrons_per_atom": 1.2, "centre_eV": -8.56, "lower_mark_eV": -11.1, "upper_mark_eV": -1.3}, "Te 5p": {"electrons_per_atom": 1.7, "centre_eV": -4.44, "lower_mark_eV": -7.1, "upper_mark_eV": -1.2}, "O 2p": {"electrons_per_atom": 5.1, "centre_eV": -2.37, "lower_mark_eV": -6.4, "upper_mark_eV": -0.5}}, "shares_within_0.3_eV_of_the_valence_band_top_percent": {"O 2p": 83, "Te 5p": 8, "Te 5s": 6, "Ba 5d": 1, "the rest": 3}, "shares_within_0.3_eV_of_the_conduction_band_bottom_percent": {"O 2p": 33, "Te 5p": 30, "Te 5s": 19, "Ba 5d": 2, "the rest": 16}, "shares_of_the_highest_filled_state_percent": {"O 2p": 75, "Te 5p": 12, "Te 5s": 10, "the rest": 3}, "shares_of_the_lowest_empty_state_percent": {"O 2p": 32, "Te 5p": 21, "Te 5s": 21, "Ba 5d": 4, "the rest": 21}}, "structure": {"cell": {"a": 13.281, "b": 6.338, "c": 10.014, "beta": 115.09}, "sites": [["Ba", "4e", 0, 0.4436, 0.25], ["Te", "4a", 0, 0, 0], ["Te", "8f", 0.2076, 0.0958, 0.8578], ["O", "8f", 0.0853, 0.1919, 0.6641], ["O", "8f", 0.0863, 0.2267, 0.1018], ["O", "8f", 0.1039, 0.0648, 0.406], ["O", "8f", 0.1943, 0.3813, 0.907]], "relaxed_in": "r²SCAN", "starting_structure": "a guess, made by putting other elements into another crystal's structure, and relaxing or resizing it with learned potentials"}, "ground_state": {"method": "r²SCAN", "program": "our DFT code", "energy_above_hull_meV_per_atom": 17, "magnetic_order": "none"}, "notes_on_the_results": {"notes": ["The highest energy at which Ba 5p holds most of the states is −9.54 eV, with no empty range between that and the next filled states.", "The remaining notes are on the crystal's structure and ground state.", "Another structure of this formula, one built by analogy in space group P4_2/m, lies 7 meV per atom below the crystal."]}, "run_times": {"this_property": ["Our DFT code, r²SCAN single point with density of states, 2 runs (24 atoms, 5×5×5 k-mesh, 11×11×11 k-mesh for the density of states): 1.9 to 2.4 min each on 16 vCPUs (AMD EPYC).", "Of these, the runs added for the analysis of the shells (methods run: r²SCAN) used 38 vCPU-minutes.", "Of these, the runs added for the analysis of the band edges (methods run: r²SCAN) used 30 vCPU-minutes.", "A calculation may also rest on runs that weren't added for it."]}}